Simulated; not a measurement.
{"material": "amorphous Si₆₉La₁₃Y₁₂Sc₆ oxide", "family": "silicate, aluminate and oxynitride glasses", "design": {"Al": 0, "Mg": 0, "Sr": 0, "La": 13, "Y": 12, "Sc": 6, "Ta": 0, "Ti": 0, "nitrogen": 0}, "nominal_atomic_percent": {"Si": 24.25, "La": 4.57, "Y": 4.22, "Sc": 2.11, "O": 64.85}, "method": "One small cell of this glass, which a learned potential quenched from the melt. r²SCAN in the DFT code relaxed the atoms without spin, in a cell whose volume the potential had set, and HSE06 was run on the result. A gap lies between a cell's highest filled and lowest empty levels at Γ, so tail and defect states count. The formation energy is from the elements' crystals and O₂ and N₂ molecules, with no correction. The quench is many orders of magnitude faster than any real melt's, and the glass has no hydrogen or pores, so a deposited film may be denser or lighter. This composition may crystallise or unmix when it is really melted.", "check_against_measurements": "None of these values has been checked against measurements.", "atoms_in_the_cell": {"La": 4, "O": 53, "Sc": 2, "Si": 19, "Y": 4}, "shows_crystalline_order": false, "formation_energy_ev_per_atom": -3.193, "r2scan_gap_ev": 4.4, "hse06_gap_ev": 5.888, "relaxation": {"converged": true, "steps": 8, "energy_change_ev": -0.135, "largest_force_left_ev_per_angstrom": 0.037}, "structure_from_the_learned_potential": {"cubic_cell_side_angstrom": 10.623, "positions_angstrom": {"La": [[5.153, 0.422, 7.982], [8.808, 8.756, 3.434], [8.316, 10.104, 0.039], [9.176, 3.053, 10.225]], "O": [[2.44, 2.673, 5.145], [7.662, 5.474, 7.16], [6.616, 4.347, 10.413], [4.765, 5.223, 1.43], [1.945, 5.741, 4.215], [2.163, 6.721, 6.726], [3.091, 2.428, 7.71], [7.347, 5.633, 1.985], [1.892, 8.995, 1.242], [9.397, 9.938, 5.394], [2.835, 4.609, 9.245], [7.98, 6.537, 4.707], [5.419, 2.702, 1.469], [7.116, 1.732, 10.236], [4.697, 2.581, 9.586], [9.121, 10.429, 7.887], [1.237, 4.092, 6.755], [4.146, 9.549, 2.713], [8.841, 7.817, 6.906], [8.901, 2.932, 1.993], [9.937, 8.424, 0.797], [2.618, 10.555, 8.628], [3.797, 4.825, 5.862], [6.045, 8.906, 4.363], [6.228, 7.49, 6.486], [1.273, 7.481, 9.736], [8.39, 2.874, 7.837], [6.348, 9.407, 9.352], [2.859, 3.328, 1.664], [7.395, 2.649, 4.649], [0.667, 1.996, 1.773], [9.432, 4.147, 5.821], [6.131, 7.066, 0.087], [10.246, 2.2, 4.172], [4.047, 7.279, 4.939], [6.85, 9.643, 2.034], [4.327, 9.188, 0.227], [1.119, 6.554, 1.625], [6.781, 0.717, 6.249], [4.363, 7.62, 8.81], [9.304, 0.29, 2.427], [1.986, 2.295, 10.085], [9.818, 4.84, 8.568], [2.996, 0.704, 1.263], [10.056, 0.998, 10.055], [5.667, 0.788, 3.748], [4.365, 9.394, 6.486], [0.545, 9.117, 7.366], [4.947, 2.373, 5.759], [0.633, 1.559, 6.954], [10.345, 5.083, 3.325], [0.14, 7.712, 3.8], [4.465, 3.771, 3.637]], "Sc": [[0.537, 3.94, 4.779], [0.635, 0.299, 8.592]], "Si": [[8.829, 4.359, 7.335], [5.683, 9.909, 3.109], [3.309, 9.727, 1.337], [9.624, 9.249, 6.863], [6.251, 5.633, 0.834], [1.826, 2.598, 6.723], [2.099, 2.011, 1.084], [6.221, 1.622, 5.017], [2.983, 6.187, 5.449], [9.884, 1.774, 2.621], [0.841, 7.876, 0.647], [5.317, 8.252, 9.912], [7.691, 6.835, 6.261], [3.164, 3.073, 9.224], [5.998, 2.816, 10.586], [0.729, 6.374, 3.194], [4.35, 3.788, 2.046], [3.94, 3.428, 5.099], [5.154, 8.295, 5.591]], "Y": [[2.674, 8.558, 7.929], [1.209, 5.664, 8.432], [8.188, 4.512, 3.616], [8.975, 1.486, 6.12]]}}, "structure_relaxed_by_dft": {"cubic_cell_side_angstrom": 10.623, "positions_angstrom": {"La": [[5.194, 0.391, 8.051], [8.863, 8.767, 3.432], [8.321, 10.086, 0.042], [9.166, 3.046, 10.202]], "O": [[2.44, 2.664, 5.169], [7.696, 5.481, 7.175], [6.589, 4.331, 10.414], [4.716, 5.207, 1.419], [1.991, 5.731, 4.169], [2.122, 6.723, 6.672], [3.074, 2.444, 7.727], [7.302, 5.59, 1.987], [1.897, 8.981, 1.26], [9.375, 9.955, 5.417], [2.82, 4.615, 9.291], [8.033, 6.543, 4.723], [5.424, 2.701, 1.482], [7.056, 1.706, 10.194], [4.653, 2.572, 9.618], [9.108, 10.417, 7.925], [1.232, 4.116, 6.758], [4.147, 9.547, 2.718], [8.894, 7.809, 6.93], [8.91, 2.945, 1.979], [9.944, 8.447, 0.816], [2.633, 10.546, 8.623], [3.8, 4.833, 5.859], [6.066, 8.914, 4.362], [6.286, 7.531, 6.497], [1.243, 7.523, 9.726], [8.385, 2.895, 7.824], [6.341, 9.354, 9.33], [2.846, 3.299, 1.672], [7.405, 2.629, 4.653], [0.67, 1.951, 1.78], [9.44, 4.143, 5.819], [6.094, 7.051, 0.091], [10.22, 2.229, 4.164], [4.074, 7.288, 4.977], [6.838, 9.646, 2.015], [4.326, 9.188, 0.207], [1.095, 6.528, 1.588], [6.777, 0.711, 6.258], [4.321, 7.622, 8.789], [9.293, 0.303, 2.443], [1.957, 2.294, 10.09], [9.861, 4.828, 8.562], [3.013, 0.688, 1.229], [10.026, 1.006, 10.046], [5.682, 0.78, 3.751], [4.405, 9.408, 6.495], [0.55, 9.174, 7.362], [4.963, 2.387, 5.762], [0.622, 1.584, 6.976], [10.367, 5.087, 3.334], [0.199, 7.713, 3.78], [4.459, 3.762, 3.639]], "Sc": [[0.515, 3.941, 4.773], [0.64, 0.29, 8.58]], "Si": [[8.857, 4.366, 7.341], [5.687, 9.901, 3.102], [3.318, 9.714, 1.333], [9.619, 9.267, 6.88], [6.207, 5.62, 0.835], [1.816, 2.626, 6.74], [2.09, 1.984, 1.078], [6.222, 1.609, 5.027], [2.987, 6.19, 5.432], [9.873, 1.781, 2.613], [0.84, 7.884, 0.645], [5.28, 8.224, 9.893], [7.735, 6.841, 6.277], [3.134, 3.082, 9.239], [5.972, 2.81, 10.585], [0.756, 6.372, 3.171], [4.335, 3.769, 2.044], [3.928, 3.423, 5.105], [5.196, 8.307, 5.602]], "Y": [[2.677, 8.593, 7.842], [1.231, 5.712, 8.433], [8.188, 4.511, 3.62], [8.96, 1.499, 6.123]]}}, "run_times": ["a learned potential's quench at 7 K/ps in LAMMPS, 4 melts to a run, 4 runs (401 atoms): 4,304 to 4,584 s each on 4 vCPUs (AMD EPYC).", "a learned potential's quench of 6 small cells in LAMMPS (77 atoms): 239 s on 4 vCPUs (AMD EPYC).", "r²SCAN relaxation, 6 runs (77 to 82 atoms): 22 to 65 s each on 16 vCPUs (AMD EPYC).", "r²SCAN single point, 6 runs (77 to 82 atoms): 7 to 12 s each on 16 vCPUs (AMD EPYC, Intel Xeon).", "HSE06 single point, 6 runs (77 to 82 atoms): 19 to 25 s each on 16 vCPUs (AMD EPYC, Intel Xeon)."]}